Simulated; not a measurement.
{"series": "The slip by 1/6[1 1 -2] on (1 1 1), in the glide set in zinc-blende AlSb, by normal strain", "what_changes": "the normal strain", "about": "These values are gathered from the members' own records, and the series may have further members that aren't given here. A pair of members is compared in the methods that have both. The methods disagree on it if two put it in opposite orders, each by more than any stated margin, and it's otherwise too close to tell if one is within that margin. Signs are counted likewise. A percentage is null where the mean size is within the margin. Agreement between methods doesn't show that they're right.", "quantities": [{"quantity": "the highest energy on the straight path, in mJ/m²", "methods_and_checks": [{"for": ["−3% of normal strain", "+3% of normal strain"], "about": "r²SCAN relaxed a member in the DFT code, with plane waves and PAW, and any other functional is a single point on that structure, scaled to its own volume but for HSE06 and TASK. The strain lies along the normal, with the plane's lattice held. Every functional's energy is at r²SCAN's constant normal stress, and counts the work done against that, which is most of the strain's effect, so their agreement on it says little. The energy of slip hasn't been checked against measurements. The effect of strain or of carriers hasn't been checked against measurements."}, {"for": ["none"], "about": "r²SCAN relaxed a member in the DFT code, with plane waves and PAW, and any other functional is a single point on that structure, scaled to its own volume but for HSE06 and TASK. The energy of slip hasn't been checked against measurements."}], "members": [{"member": "−3% of normal strain", "r2SCAN": 1232.0, "HSE06": 1245.0, "PBEsol": 1203.0, "LDA": 1234.0}, {"member": "none", "r2SCAN": 1130.0, "HSE06": 1143.0, "PBEsol": 1097.0, "LDA": 1127.0}, {"member": "+3% of normal strain", "r2SCAN": 1047.0, "HSE06": 1059.0, "PBEsol": 1006.0, "LDA": 1035.0}], "agreement": {"margin": 5.0, "all methods": {"on_each_member's_sign": {"agree": 3, "disagree": 0}, "on_each_pair's_order": {"agree": 3, "disagree": 0}}, "HSE06 against r2SCAN": {"on_each_member's_sign": {"agree": 3, "disagree": 0}, "on_each_pair's_order": {"agree": 3, "disagree": 0}, "mean_difference": 12.7, "mean_absolute_difference_as_percent_of_the_mean_size": 1.1, "mean_absolute_difference_in_changes_between_members_as_percent_of_their_mean_size": 0.5}, "PBEsol against r2SCAN": {"on_each_member's_sign": {"agree": 3, "disagree": 0}, "on_each_pair's_order": {"agree": 3, "disagree": 0}, "mean_difference": -34.3, "mean_absolute_difference_as_percent_of_the_mean_size": 3.0, "mean_absolute_difference_in_changes_between_members_as_percent_of_their_mean_size": 6.5}, "LDA against r2SCAN": {"on_each_member's_sign": {"agree": 3, "disagree": 0}, "on_each_pair's_order": {"agree": 3, "disagree": 0}, "mean_difference": -4.33, "mean_absolute_difference_as_percent_of_the_mean_size": 0.5, "mean_absolute_difference_in_changes_between_members_as_percent_of_their_mean_size": 7.6}}}]}